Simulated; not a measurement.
{"title": "Diffusion of Pt through NiSi, as an interstitial", "series": ["Guests in NiSi, between the sites", "Pt in silicides, between the sites"], "method": "Plane-wave PAW DFT in our DFT code, in a neutral periodic cell of the ideal crystal, of fixed size, at 0 K, with no zero-point energy or spin–orbit coupling. The learned potential PET-MAD-S 1.6 proposed starting structures, and gives none of the values. r²SCAN relaxed them with quicker settings: a 2×2×2 k-mesh, a smearing of 0.2 eV, coarser grids, larger cores for a host's late metals, and plane waves that fade out around 390 eV. r²SCAN's energies are single points at those structures, on a 6×6×6 mesh (interpolated from a coarser one) with that cutoff at 570 eV and a search for lower electronic and magnetic states, and are extrapolated from a smearing of 0.1 eV to none. PBEsol, RPBE and optB86b-vdW gave single points on the coarse mesh, with spin only where r²SCAN has moments and with those structures stretched to each one's own lattice, and take r²SCAN's correction for the mesh.", "search": "The potential found 22 forms and tried 96 paths between them. r²SCAN then made 30 relaxations, screened the saddles that could matter by single points, and made 29 climbing-image elastic bands, from bent starts. No saddle's vibrations were calculated. The search lets the guest push out a host atom that stays near, but adds no other defect to the ideal crystal. This is diffusion through the perfect lattice, while in a real film grain boundaries are often much faster.", "definitions": "The migration barrier is the highest saddle of the lowest path found on which the guest can travel without end, over the defect's lowest form. The highest saddle over the guest's own element is the solution energy plus the barrier. The guest comes from face-centred cubic Pt. A relaxation volume is by how much the defect would swell the crystal at a fixed shape (which the bulk modulus also assumes), and directions are on the conventional cell's three axes.", "known_errors": "Interstitials' barriers in compounds haven't been checked against measurements. In tests, a final mesh 1.6 times as dense moved 9 barriers by 0.01 eV on average (0.4% of their size, and 0.03 eV at most), and 21 vacancies' formation energies by 0.03 eV on average (1.4% of their size, and 0.13 eV at most). Cells of twice the size moved 14 barriers by 0.09 eV on average (3.0% of their size, and 0.39 eV at most), and 12 vacancies' formation energies by 0.07 eV on average (2.3% of their size, and 0.29 eV at most). VASP in our DFT code's place moved 7 barriers by 0.01 eV on average (0.3% of their size, and 0.02 eV at most), and 4 vacancies' formation energies by 0.01 eV on average (0.3% of their size, and 0.02 eV at most). The search can miss a lower path or form. Of 53 routes that a test searched again, twice as hard and with other potentials, 4 ended with a saddle or a resting form over 0.1 eV lower, and 2 with one that much higher, by up to 23% of the barrier. ", "host": {"name": "NiSi", "structure": "MnP type", "space_group": "Pnma (62)", "r²SCAN lattice constants, Å": [5.113, 3.343, 5.57], "r²SCAN bulk modulus, GPa": 182, "supercell": "96 sites, at least 11.14 Å from their images", "formation energy, eV per atom": {"r²SCAN": -0.47, "PBEsol": -0.59, "RPBE": -0.46, "optB86b-vdW": -0.49}, "r²SCAN mean Bader charges, e": {"Ni": -0.52, "Si": 0.52}, "r²SCAN chemical potentials, in eV from the pure elements'": {"Ni-rich": {"Ni": 0.0, "Si": -0.95}, "Si-rich": {"Ni": -0.95, "Si": 0.0}}}, "values": {"migration barrier, eV": {"r²SCAN": 2.93, "PBEsol": 2.82, "RPBE": 2.6, "optB86b-vdW": 2.72}, "solution energy, eV": {"r²SCAN": 0.42, "PBEsol": 0.55, "RPBE": 0.38, "optB86b-vdW": 0.49}, "highest saddle over the guest's own element, eV": {"r²SCAN": 3.35, "PBEsol": 3.37, "RPBE": 2.97, "optB86b-vdW": 3.21}, "directions": "That barrier is for travel along [0 1 0] or any equivalent.", "migration barrier within the (1 0 0) plane or any equivalent, eV": {"r²SCAN": 3.05, "PBEsol": 3.09, "RPBE": 2.73, "optB86b-vdW": 2.92}, "migration barrier in all three dimensions, eV": {"r²SCAN": 3.11, "PBEsol": 3.09, "RPBE": 2.79, "optB86b-vdW": 2.98}, "with the guest never resting on a host atom's site": {"lowest such form over the lowest of all, eV": {"r²SCAN": 1.94, "PBEsol": 1.9, "RPBE": 1.66, "optB86b-vdW": 1.8}, "migration barrier from that form, eV": {"r²SCAN": 1.0, "PBEsol": 0.99, "RPBE": 0.95, "optB86b-vdW": 0.98}}, "agreement": "r²SCAN, PBEsol, RPBE and optB86b-vdW put the migration barrier from 2.60 to 2.93 eV, a spread of 11% of r²SCAN's value."}, "rates": {"about": "Each is log₁₀ of a rate in s⁻¹, as ν exp(−E/kT) with that functional's energy. ν is 4 THz, the frequency in a sine-shaped well of the limiting hop's r²SCAN height, length and mass. That leaves out the entropy and the number of equivalent hops, which can add two or more decades, and an error of 0.1 eV is 0.75 decades at 400 °C.", "one interstitial's passages over the highest saddle": {"100 °C": {"r²SCAN": -26.9, "PBEsol": -25.4, "RPBE": -22.5, "optB86b-vdW": -24.1}, "400 °C": {"r²SCAN": -9.3, "PBEsol": -8.5, "RPBE": -6.8, "optB86b-vdW": -7.8}, "800 °C": {"r²SCAN": -1.1, "PBEsol": -0.6, "RPBE": 0.4, "optB86b-vdW": -0.2}}}, "the lowest form, in r²SCAN": {"form": "The guest is on a site of Ni, 0.05 Å from its centre. An atom of Ni (2.5 Å from the guest) lies off the sites, 2.1 Å from an atom of Si.", "guest's nearest atoms' distances, Å": {"Si": [2.35, 2.46, 2.46, 2.5, 2.51, 2.68], "Ni": [2.54, 2.7, 2.7, 2.71, 2.72]}, "guest's Bader charge, e": -1.33, "guest's Bader volume, Å³": 18.9, "guest's moment, μB": 0.0, "relaxation volume, Å³": 19.5, "atoms around the guest (x y z from it, Å)": "Si 1.73 0.00 1.59; Si -1.67 -1.70 0.58; Si -1.67 1.71 0.58; Si 0.98 1.90 -1.30; Si 0.98 -1.90 -1.31; Ni 1.03 0.00 -2.32; Si -1.13 0.00 -2.44; Ni 0.04 -1.71 2.09; Ni 0.04 1.71 2.09; Ni 2.64 0.00 -0.61; Ni -2.62 0.00 -0.73; Ni -0.06 -3.41 0.00; Ni -0.06 3.41 0.00; Si -0.92 0.00 3.32"}, "the highest saddle, in r²SCAN": {"on a hop in which": "the guest moves 2.0 Å", "guest's nearest atoms' distances, Å": {"Si": [2.21, 2.26, 2.36, 2.69], "Ni": [2.53, 2.54, 2.67, 2.72, 2.83]}, "guest's Bader charge, e": -1.62, "guest's Bader volume, Å³": 19.7, "guest's moment, μB": 0.0, "relaxation volume, Å³": 24.1, "atoms around the guest (x y z from it, Å)": "Si -2.04 0.81 -0.27; Si 0.64 -1.17 -1.83; Si 1.06 1.18 1.75; Ni 2.19 -1.26 0.17; Ni 0.69 -0.92 2.26; Ni -0.67 2.41 0.93; Si 0.32 2.34 -1.28; Ni -0.67 0.68 -2.55; Ni 1.97 0.72 -1.90; Si -1.42 -2.54 -0.38; Ni 2.08 2.40 0.18; Si -2.00 -1.03 2.29; Ni -0.72 0.84 3.12; Ni -3.14 -1.10 0.21; Si 1.02 -2.87 1.44"}, "path": {"about": "Energies here are r²SCAN's with the quicker settings, over form A, which is the lowest with the final ones. These hops can be repeated without end, and each round advances the guest by 3.34 Å along [0 1 0] on average.", "forms": {"A": {"energy, eV": 0.0, "form": "The guest is on a site of Ni, 0.05 Å from its centre. An atom of Ni (2.5 Å from the guest) lies off the sites, 2.1 Å from an atom of Si."}, "B": {"energy, eV": 0.15, "form": "The guest is on a site of Ni, 0.17 Å from its centre. An atom of Ni (2.5 Å from the guest) lies off the sites, 2.12 Å from an atom of Si."}, "C": {"energy, eV": 0.28, "form": "The guest is on a site of Ni, 0.17 Å from its centre. An atom of Ni (2.4 Å from the guest) lies off the sites, 2.11 Å from an atom of Si."}, "D": {"energy, eV": 2.62, "form": "The guest lies off the sites, 1.76 Å from the nearest. Empty or shared sites: Si (1.8 Å from the guest), Ni (2.0 Å from the guest). An atom of Si (2.3 Å from the guest) lies off the sites, 2.22 Å from an atom of Ni. An atom of Ni (2.6 Å from the guest) lies off the sites, 2.17 Å from an atom of Si."}, "E": {"energy, eV": 1.91, "form": "The guest lies off the sites, 1.79 Å from the nearest."}}, "hops": [{"from": "A", "to": "B", "in which": "an atom of Ni moves 2.84 Å", "top, eV": 2.43}, {"from": "B", "to": "C", "in which": "an atom of Ni moves 3.38 Å", "top, eV": 2.5}, {"from": "C", "to": "D", "in which": "the guest moves 2.0 Å", "top, eV": 2.89}, {"from": "D", "to": "E", "in which": "an atom of Ni moves 1.69 Å", "top, eV": 2.85}, {"from": "E", "to": "D", "in which": "an atom of Ni moves 1.7 Å", "top, eV": 2.85}, {"from": "D", "to": "C", "in which": "the guest moves 2.0 Å", "top, eV": 2.89}, {"from": "C", "to": "B", "in which": "an atom of Ni moves 3.38 Å", "top, eV": 2.5}, {"from": "B", "to": "A", "in which": "an atom of Ni moves 2.84 Å", "top, eV": 2.43}]}, "run_times": ["r²SCAN relaxation of the perfect supercell, in our DFT code (96 atoms): 26 s on 16 vCPUs (AMD EPYC).", "r²SCAN single points at the full cutoff, on the fine mesh with a search for lower electronic states, and on the coarse mesh, in our DFT code, 9 runs (96 to 97 atoms): 686 to 2,815 s each on 16 vCPUs (AMD EPYC, Intel Xeon).", "single points in PBEsol, RPBE, optB86b-vdW, in our DFT code, 2 runs (96 to 97 atoms): 174 to 1,085 s each on 8 vCPUs (Intel Xeon).", "relaxations of a reference crystal or molecule in each functional, in our DFT code, 8 runs (1 to 8 atoms): 11 to 144 s each on 8 vCPUs (AMD EPYC).", "a search for forms and paths with the learned potential PET-MAD-S 1.6, which only proposes structures (97 atoms): 1,677 s on 8 vCPUs (AMD EPYC).", "a stretch of the search for the lowest path, which is many r²SCAN relaxations and elastic bands, in our DFT code, 3 runs (97 atoms): 342 to 2,834 s each on 16 vCPUs (Intel Xeon)."]}